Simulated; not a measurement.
{"material": "I4/mmm CaO₂(001) on P2₁/m TiS₃(001)", "family": "junctions of semiconductors and insulators", "design": {"substrate": "TiS3", "film": "CaO2", "fit": 1}, "method": "One abrupt interface between two stoichiometric slabs in vacuum, at 0 K, with the film strained to the substrate. Indices are on the axes of each space group's standard setting. Each crystal was relaxed beforehand in r²SCAN+rVV10 in VASP. The learned potential PET-MAD ranked its faces and endings, and with D3 chose the arrangement, and but for magnetic metals and some other magnets set the film's thinning and inner displacements and each slab's far face, which DFT holds as they are. r²SCAN+rVV10 in our DFT code (PAW, 480 eV, dipole correction) relaxed up to 6 Å on each side of the interface, and the same atoms of each slab alone, for up to three pairs of endings. The values are those of the pair with the highest work of separation less the cost of its two cuts, which is the potential's less what the bare slabs gain in DFT. Band edges are those of the unstrained bulk crystals in HSE06, plus any spin–orbit shift from r²SCAN in VASP, lined up by the atoms' potentials in each slab's middle, and followed to the interface along any field there.", "check_against_measurements": {"summary": "The valence offsets were compared with published measurements on 103 pairs, whatever face was measured, and the conduction offsets on 40, many of them derived from measured gaps. They were 0.91 and 0.93 eV off (root mean square). Half of the valence offsets were within 0.38 eV, but 19 missed by over 1 eV, and the worst by 3.9 eV. Sorted afterwards, those with a face that is said to be made neutral by a partly filled plane, or with a warning of a field, did no better than predicting no change, and those with a gap of over 6 eV were about 1.2 eV off. The work and the dipole are unchecked. About a fifth of the library was added after this comparison: most of its magnets, ordered alloys and semimetals, every crystal of over 24 atoms, and those with Pr, Nd or a noble gas.", "properties": {"valence offset": {"bar": "missed, with a mean error in a change of 0.92 eV, against a bar of 0.35 and 1.76 for predicting no change", "least_change_taken_as_resolved": "0.95 eV"}, "conduction offset": {"bar": "missed, with a mean error in a change of 0.70 eV, against a bar of 0.35 and 1.42 for predicting no change", "least_change_taken_as_resolved": "0.95 eV"}}}, "known_limit": "Our DFT code often warns that a k-mesh, which is shifted off Γ, lacks the crystal's symmetry. For 107 bulk crystals with that warning, the HSE06 gaps were within 0.1 eV of VASP's. Its effect on the slabs is untested.", "warnings": ["Nothing tests how far the two crystals would react in time, or whether this interface could be grown. Other faces, endings or oxygen contents can give very different values."], "substrate": {"formula": "TiS3", "space_group": "P2_1/m", "lattice_lengths_A": [4.988, 3.403, 8.81], "face": "(001)", "cells_in_the_ending": 1, "outer_planes_before_relaxing": "S₂, Ti at 1.5 Å, S at 2.4 Å", "on_the_relaxed_bare_face": "each element's outermost atom lies at a depth of 0.0 Å for S and 1.5 Å for Ti", "hse06_gap_eV": 1.09, "r2scan_rvv10_gap_without_spin_orbit_coupling_eV": 0.49, "spin_orbit_coupling_included": false, "bare_ionisation_energy_eV": 5.85, "bare_electron_affinity_eV": 4.76}, "film": {"formula": "CaO2", "space_group": "I4/mmm", "lattice_lengths_A": [3.273, 3.273, 6.634], "face": "(001)", "cells_in_the_ending": 1, "outer_planes_before_relaxing": "O, Ca at 0.8 Å, O at 1.5 Å", "on_the_relaxed_bare_face": "each element's outermost atom lies at a depth of 0.0 Å for O and 0.8 Å for Ca", "note": "The lattice lengths are the unstrained crystal's, and the bare levels the strained film's.", "hse06_gap_eV": 5.11, "r2scan_rvv10_gap_without_spin_orbit_coupling_eV": 3.51, "spin_orbit_coupling_included": false, "bare_ionisation_energy_eV": 6.55, "bare_electron_affinity_eV": 1.44}, "fit": "3 cells of CaO₂(001) on 2 of TiS₃(001), with [100] along [010], in 33.9 Å² and 102 atoms; the film is strained by +4.0% and +1.6% in the plane and −2.3% along its normal", "values": {"valence_offset_eV": -0.58, "conduction_offset_eV": 3.44, "work_of_separation_J_per_m2": 0.4, "shortest_distance_across_A": 3.0, "interface_dipole_eV": 0.11, "alignment": "straddling (type I), with the lower conduction edge in TiS₃ and the higher valence edge in TiS₃"}, "standard_errors": {}, "definitions": {"valence_offset_eV": "The film's valence edge less the substrate's.", "conduction_offset_eV": "The film's conduction edge less the substrate's.", "work_of_separation_J_per_m2": "The energy to part the interface into two relaxed slabs, with the film still strained.", "shortest_distance_across_A": "The shortest distance between an atom of the substrate and one of the film.", "interface_dipole_eV": "How far joining raises the film's levels against the substrate's, from where a common vacuum level puts them."}, "search": ["the learned potential PET-MAD, with D3's dispersion, relaxed 32 placings, and has a work of separation of 0.46 J/m² for this one", "TiS₃ ends, before relaxing and in one cell of its face, in S₂, Ti at 1.5 Å, S at 2.4 Å", "CaO₂ ends, before relaxing and in one cell of its face, in O, Ca at 0.8 Å, O at 1.5 Å"], "other_endings": [], "bonding": "shortest distance across 3.00 Å (O–S, the film's atom first); contacts within 1.17 times their covalent radii and 0.7 Å of both atoms' shortest: Ca–S 2.9 per nm² at 3.25 Å", "structure": {"cell_A": [[3.403, 0.0, 0.0], [0.0, 9.976, 0.0], [0.0, 0.0, 57.6]], "symbols": "S S Ti S S Ti S S S S Ti S S Ti S S S S Ti S S Ti S S S S Ti S S Ti S S S S Ti S S Ti S S S S Ti S S Ti S S O Ca O O Ca O O Ca O O Ca O O Ca O O Ca O O Ca O O Ca O O Ca O O Ca O O Ca O O Ca O O Ca O O Ca O O Ca O O Ca O O Ca O O Ca O", "substrate_atoms": 48, "positions_from_the_learned_potential_A": [[0.86, 4.88, 7.2], [0.84, 1.92, 7.21], [2.55, 0.9, 8.7], [2.55, 3.4, 9.6], [0.85, 0.9, 10.47], [0.85, 3.39, 11.36], [2.55, 2.37, 12.85], [2.55, 4.4, 12.88], [0.85, 1.03, 15.91], [0.85, 3.06, 15.94], [2.55, 2.03, 17.43], [2.55, 4.53, 18.33], [0.85, 2.03, 19.2], [0.85, 4.53, 20.1], [2.55, 3.51, 21.59], [2.55, 0.55, 21.62], [0.85, 2.17, 24.65], [0.85, 4.2, 24.68], [2.55, 3.17, 26.17], [2.55, 0.68, 27.04], [0.85, 3.17, 27.94], [0.85, 0.67, 28.8], [2.54, 4.67, 30.36], [2.55, 1.66, 30.34], [0.86, 9.86, 7.2], [0.84, 6.91, 7.21], [2.55, 5.89, 8.7], [2.55, 8.39, 9.6], [0.85, 5.89, 10.47], [0.85, 8.38, 11.36], [2.55, 7.36, 12.85], [2.55, 9.39, 12.88], [0.85, 6.02, 15.91], [0.85, 8.05, 15.94], [2.55, 7.02, 17.43], [2.55, 9.52, 18.33], [0.85, 7.02, 19.2], [0.85, 9.52, 20.1], [2.55, 8.49, 21.59], [2.55, 5.53, 21.62], [0.85, 7.16, 24.65], [0.85, 9.18, 24.68], [2.55, 8.16, 26.17], [2.55, 5.66, 27.06], [0.85, 8.15, 27.92], [0.85, 5.67, 28.83], [2.56, 9.61, 30.25], [2.55, 6.7, 30.29], [2.29, 8.13, 50.4], [0.68, 6.54, 49.58], [2.45, 8.26, 48.91], [0.49, 6.54, 47.15], [2.41, 8.2, 46.41], [0.89, 6.54, 45.71], [2.59, 8.2, 43.97], [0.89, 6.54, 43.22], [2.59, 8.2, 42.47], [0.89, 6.54, 40.73], [2.59, 8.2, 39.98], [0.89, 6.54, 39.23], [2.59, 8.2, 37.49], [0.78, 6.41, 36.76], [2.38, 7.93, 36.04], [1.17, 6.52, 34.33], [2.86, 8.0, 33.59], [0.64, 6.1, 33.0], [2.29, 4.81, 50.4], [0.68, 3.21, 49.58], [2.45, 4.94, 48.91], [0.49, 3.21, 47.15], [2.41, 4.87, 46.41], [0.89, 3.21, 45.71], [2.59, 4.88, 43.97], [0.89, 3.21, 43.22], [2.59, 4.88, 42.47], [0.89, 3.21, 40.73], [2.59, 4.88, 39.98], [0.89, 3.21, 39.23], [2.59, 4.88, 37.49], [0.99, 3.08, 36.83], [2.8, 4.54, 36.05], [0.63, 3.11, 34.33], [2.33, 4.6, 33.57], [0.71, 2.9, 32.85], [2.29, 1.48, 50.4], [0.68, 9.86, 49.58], [2.45, 1.61, 48.91], [0.49, 9.86, 47.15], [2.41, 1.55, 46.41], [0.89, 9.86, 45.71], [2.59, 1.55, 43.97], [0.89, 9.86, 43.22], [2.59, 1.55, 42.47], [0.89, 9.86, 40.73], [2.59, 1.55, 39.98], [0.89, 9.86, 39.23], [2.59, 1.55, 37.49], [0.76, 9.7, 36.74], [2.33, 1.22, 36.07], [0.63, 9.89, 34.28], [2.36, 1.41, 33.67], [1.18, 9.49, 32.95]], "relaxed_positions_A": [[0.86, 4.88, 7.2], [0.84, 1.92, 7.21], [2.55, 0.9, 8.7], [2.55, 3.4, 9.6], [0.85, 0.9, 10.47], [0.85, 3.39, 11.36], [2.55, 2.37, 12.85], [2.55, 4.4, 12.88], [0.85, 1.03, 15.91], [0.85, 3.06, 15.94], [2.55, 2.03, 17.43], [2.55, 4.53, 18.33], [0.85, 2.03, 19.2], [0.85, 4.53, 20.1], [2.55, 3.51, 21.59], [2.55, 0.55, 21.62], [0.85, 2.17, 24.65], [0.85, 4.2, 24.68], [2.55, 3.17, 26.17], [2.55, 0.68, 27.05], [0.85, 3.17, 27.94], [0.85, 0.68, 28.82], [2.55, 4.66, 30.37], [2.54, 1.68, 30.35], [0.86, 9.86, 7.2], [0.84, 6.91, 7.21], [2.55, 5.89, 8.7], [2.55, 8.39, 9.6], [0.85, 5.89, 10.47], [0.85, 8.38, 11.36], [2.55, 7.36, 12.85], [2.55, 9.39, 12.88], [0.85, 6.02, 15.91], [0.85, 8.05, 15.94], [2.55, 7.02, 17.43], [2.55, 9.52, 18.33], [0.85, 7.02, 19.2], [0.85, 9.52, 20.1], [2.55, 8.49, 21.59], [2.55, 5.53, 21.62], [0.85, 7.16, 24.65], [0.85, 9.18, 24.68], [2.55, 8.16, 26.17], [2.55, 5.66, 27.06], [0.85, 8.16, 27.93], [0.85, 5.67, 28.83], [2.56, 9.62, 30.29], [2.54, 6.7, 30.31], [2.28, 8.14, 50.39], [0.68, 6.54, 49.58], [2.44, 8.27, 48.9], [0.48, 6.54, 47.15], [2.41, 8.2, 46.41], [0.88, 6.54, 45.71], [2.58, 8.2, 43.97], [0.88, 6.54, 43.22], [2.58, 8.2, 42.47], [0.88, 6.54, 40.73], [2.58, 8.2, 39.98], [0.88, 6.54, 39.23], [2.58, 8.2, 37.49], [0.79, 6.39, 36.75], [2.41, 7.91, 36.04], [1.17, 6.52, 34.32], [2.87, 8.01, 33.64], [0.62, 6.09, 32.99], [2.28, 4.81, 50.39], [0.68, 3.22, 49.58], [2.44, 4.94, 48.9], [0.48, 3.22, 47.15], [2.41, 4.88, 46.41], [0.88, 3.22, 45.71], [2.58, 4.88, 43.97], [0.88, 3.22, 43.22], [2.58, 4.88, 42.47], [0.88, 3.22, 40.73], [2.58, 4.88, 39.98], [0.88, 3.22, 39.23], [2.58, 4.88, 37.49], [0.98, 3.07, 36.82], [2.79, 4.53, 36.05], [0.64, 3.1, 34.34], [2.33, 4.61, 33.61], [0.73, 2.9, 32.86], [2.28, 1.48, 50.39], [0.68, 9.87, 49.58], [2.44, 1.62, 48.9], [0.48, 9.87, 47.15], [2.41, 1.55, 46.41], [0.88, 9.87, 45.71], [2.58, 1.55, 43.97], [0.88, 9.87, 43.22], [2.58, 1.55, 42.47], [0.88, 9.87, 40.73], [2.58, 1.55, 39.98], [0.88, 9.87, 39.23], [2.58, 1.55, 37.49], [0.77, 9.69, 36.74], [2.36, 1.2, 36.07], [0.64, 9.89, 34.29], [2.37, 1.42, 33.7], [1.19, 9.48, 32.95]], "largest_force_eV_per_A": 0.04}, "notes_on_the_results": {"warnings": ["In the slab of CaO₂, the elements' potentials have shifted from the bulk's by amounts that differ by 0.33 eV, and their mean places its edges."]}, "run_times": ["structure search with the learned potential PET-MAD and D3 (102 atoms): 183 s on 16 vCPUs (AMD EPYC).", "r²SCAN+rVV10 potentials and edges of a bulk crystal in our DFT code, 2 runs (3 to 8 atoms): 4 s each on 16 vCPUs (AMD EPYC).", "HSE06 band edges of a bulk crystal in our DFT code, 2 runs (3 to 8 atoms): 6 s each on 16 vCPUs (AMD EPYC).", "r²SCAN+rVV10 relaxation of a slab in our DFT code, 3 runs (48 to 102 atoms): 54 to 452 s each on 16 vCPUs (AMD EPYC, Intel Xeon).", "r²SCAN+rVV10 single point of a slab in our DFT code, 3 runs (48 to 102 atoms): 16 to 195 s each on 16 vCPUs (AMD EPYC)."]}